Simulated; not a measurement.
{"material": "Pca2₁ Bi₂MoO₆(100) on P2₁/c La₂Si₂O₇(011)", "family": "junctions of semiconductors and insulators", "design": {"substrate": "La2Si2O7", "film": "Bi2MoO6", "fit": 1}, "method": "One abrupt interface between two stoichiometric slabs in vacuum, at 0 K, with the film strained to the substrate. Indices are on the axes of each space group's standard setting. Each crystal was relaxed beforehand in r²SCAN+rVV10 in VASP. The learned potential PET-MAD ranked its faces and endings, and with D3 chose the arrangement, and but for magnetic metals and some other magnets set the film's thinning and inner displacements and each slab's far face, which DFT holds as they are. r²SCAN+rVV10 in our DFT code (PAW, 480 eV, dipole correction) relaxed up to 6 Å on each side of the interface, and the same atoms of each slab alone, for up to three pairs of endings. The values are those of the pair with the highest work of separation less the cost of its two cuts, which is the potential's less what the bare slabs gain in DFT. Band edges are those of the unstrained bulk crystals in HSE06, plus any spin–orbit shift from r²SCAN in VASP, lined up by the atoms' potentials in each slab's middle, and followed to the interface along any field there.", "check_against_measurements": {"summary": "The valence offsets were compared with published measurements on 103 pairs, whatever face was measured, and the conduction offsets on 40, many of them derived from measured gaps. They were 0.91 and 0.93 eV off (root mean square). Half of the valence offsets were within 0.38 eV, but 19 missed by over 1 eV, and the worst by 3.9 eV. Sorted afterwards, those with a face that is said to be made neutral by a partly filled plane, or with a warning of a field, did no better than predicting no change, and those with a gap of over 6 eV were about 1.2 eV off. The work and the dipole are unchecked. About a fifth of the library was added after this comparison: most of its magnets, ordered alloys and semimetals, every crystal of over 24 atoms, and those with Pr, Nd or a noble gas.", "properties": {"valence offset": {"bar": "missed, with a mean error in a change of 0.92 eV, against a bar of 0.35 and 1.76 for predicting no change", "least_change_taken_as_resolved": "0.95 eV"}, "conduction offset": {"bar": "missed, with a mean error in a change of 0.70 eV, against a bar of 0.35 and 1.42 for predicting no change", "least_change_taken_as_resolved": "0.95 eV"}}}, "warnings": ["Only those faces of La₂Si₂O₇ that have small cells were tried, so it may have one of lower energy.", "Only those faces of Bi₂MoO₆ that have small cells were tried, so it may have one of lower energy.", "Nothing tests how far the two crystals would react in time, or whether this interface could be grown. Other faces, endings or oxygen contents can give very different values."], "caution": "Some of these results are doubtful; see the notes after them.", "substrate": {"formula": "La2Si2O7", "space_group": "P2_1/c", "lattice_lengths_A": [5.424, 8.746, 14.177], "face": "(011)", "cells_in_the_ending": 1, "outer_planes_before_relaxing": "La, La at 0.4 Å, O₂ at 0.9 Å, O₃ at 1.4 Å (the cut goes through a plane of La₂O, and leaves it partly filled, with La)", "on_the_relaxed_bare_face": "each element's outermost atom lies at a depth of 0.0 Å for La, 0.2 Å for O and 1.2 Å for Si", "hse06_gap_eV": 6.95, "r2scan_rvv10_gap_without_spin_orbit_coupling_eV": 5.57, "spin_orbit_coupling_included": true, "bare_ionisation_energy_eV": 5.21, "bare_electron_affinity_eV": -1.74}, "film": {"formula": "Bi2MoO6", "space_group": "Pca2_1", "lattice_lengths_A": [5.474, 16.184, 5.473], "face": "(100)", "cells_in_the_ending": 1, "outer_planes_before_relaxing": "O, BiO at 0.8 Å, BiMoO at 1.2 Å, O₅ at 2.4 Å (the cut goes through a plane of O₄, and leaves it partly filled, with O)", "on_the_relaxed_bare_face": "each element's outermost atom lies at a depth of 0.0 Å for O, 0.9 Å for Mo and 0.9 Å for Bi", "note": "The lattice lengths are the unstrained crystal's, and the bare levels the strained film's.", "hse06_gap_eV": 3.05, "r2scan_rvv10_gap_without_spin_orbit_coupling_eV": 2.25, "spin_orbit_coupling_included": true, "bare_ionisation_energy_eV": 6.8, "bare_electron_affinity_eV": 3.75}, "fit": "1 cell of Bi₂MoO₆(100) on 1 of La₂Si₂O₇(011), with [001] along [100], in 85.6 Å² and 258 atoms; the film is strained by −0.8% and −2.5% in the plane and +1.6% along its normal", "values": {"valence_offset_eV": 0.21, "conduction_offset_eV": -3.69, "work_of_separation_J_per_m2": 1.22, "shortest_distance_across_A": 2.1, "interface_dipole_eV": 1.8, "alignment": "straddling (type I), with the lower conduction edge in Bi₂MoO₆ and the higher valence edge in Bi₂MoO₆"}, "standard_errors": {}, "definitions": {"valence_offset_eV": "The film's valence edge less the substrate's.", "conduction_offset_eV": "The film's conduction edge less the substrate's.", "work_of_separation_J_per_m2": "The energy to part the interface into two relaxed slabs, with the film still strained.", "shortest_distance_across_A": "The shortest distance between an atom of the substrate and one of the film.", "interface_dipole_eV": "How far joining raises the film's levels against the substrate's, from where a common vacuum level puts them."}, "search": ["the learned potential PET-MAD, with D3's dispersion, relaxed 48 placings of 3 pairs of endings, and has a work of separation of 1.29 J/m² for this one", "La₂Si₂O₇ ends, before relaxing and in one cell of its face, in La, La at 0.4 Å, O₂ at 0.9 Å, O₃ at 1.4 Å (the cut goes through a plane of La₂O, and leaves it partly filled, with La)", "Bi₂MoO₆ ends, before relaxing and in one cell of its face, in O, BiO at 0.8 Å, BiMoO at 1.2 Å, O₅ at 2.4 Å (the cut goes through a plane of O₄, and leaves it partly filled, with O)"], "other_endings": ["in the same DFT with Bi₂MoO₆ ending in O₃, O at 0.6 Å, Bi₂O₂ at 1.4 Å, Bi₂Mo₂ at 1.7 Å (the cut goes through a plane of O₆, and leaves it partly filled, with O₃), which ranks 0.44 J/m² behind: valence offset −0.52 eV, conduction offset −4.43 eV, dipole +1.93 eV and work of separation 0.86 J/m², with a bare ionisation energy of 7.66 eV for Bi₂MoO₆ and Bi–O nearest across (its joined cell's furthest atom, of O, moved 1.48 Å; less sure, for states deep in a bare slab's gap and a rearranged joined cell)", "in the same DFT with Bi₂MoO₆ ending in O₃, O at 0.6 Å, Bi₂O₂ at 1.4 Å, Bi₂Mo₂ at 1.7 Å (the cut goes through a plane of O₆, and leaves it partly filled, with O₃), which ranks 0.60 J/m² behind: valence offset −1.23 eV, conduction offset −5.13 eV, dipole +1.41 eV and work of separation 0.70 J/m², with a bare ionisation energy of 7.85 eV for Bi₂MoO₆ and Bi–O nearest across (its joined cell's furthest atom, of O, moved 1.25 Å; less sure, for states deep in a bare slab's gap and a rearranged joined cell)"], "bonding": "shortest distance across 2.10 Å (Bi–O, the film's atom first); contacts within 1.17 times their covalent radii and 0.7 Å of both atoms' shortest: Bi–O 3.5 per nm² at 2.10–2.42 Å, Mo–O 1.2 per nm² at 2.24 Å, O–La 10.5 per nm² at 2.48–3.04 Å", "structure": {"cell_A": [[5.424, 0.0, 0.0], [-0.094, 15.782, 0.0], [0.0, 0.0, 56.0]], "symbols": "La La O O O O O La O Si O O Si O Si Si O O O La O O O O La O O O Si Si O Si O O Si O La O O O O O La La La La O O O O O La O Si O O Si O Si Si O O O La O O O O La O O O Si Si O Si O O Si O La O O O O O La La La La O O O O O La O Si O O Si O Si Si O O O La O O O O La O O O Si Si O Si O O Si O La O O O O O La La O O Bi Mo Bi O O O O O O O O O O Bi Bi Mo Mo Bi Bi O O O O O O O O O O O O Bi Bi Mo Mo Bi Bi O O O O O O O O O O O O Bi Bi Mo Mo Bi Bi O O O O O O O O O O O O Bi Bi Mo Mo Bi Bi O O O O O O O O O O O O Bi Bi Mo Mo Bi Bi O O O O O O O O O O O O Bi Bi Mo Mo Bi Bi O O O O O O O O O O Bi Mo Bi O O", "substrate_atoms": 132, "positions_from_the_learned_potential_A": [[4.16, 8.81, 6.92], [4.36, 2.79, 7.13], [2.6, 10.46, 7.14], [-0.06, 10.71, 7.5], [1.25, 2.45, 7.35], [4.0, 0.8, 7.74], [0.51, 7.66, 7.58], [3.93, 12.67, 8.13], [2.92, 4.25, 8.32], [1.4, 10.67, 8.23], [3.04, 7.55, 8.44], [0.16, 4.46, 8.4], [1.49, 3.54, 8.53], [5.3, 14.54, 8.8], [1.48, 7.85, 8.87], [4.06, 15.57, 8.99], [1.75, 12.05, 8.96], [2.79, 14.56, 9.12], [1.4, 9.43, 9.3], [4.2, 5.78, 9.77], [1.45, 2.93, 10.07], [1.0, 6.94, 10.1], [4.53, 12.32, 10.22], [4.27, 0.71, 10.33], [1.28, 13.65, 10.71], [3.96, 10.02, 11.29], [2.75, 4.85, 11.46], [3.74, 7.36, 11.54], [1.52, 3.78, 11.46], [4.14, 11.61, 11.6], [0.16, 4.64, 11.74], [4.21, 0.27, 11.89], [-0.08, 15.01, 12.24], [2.79, 12.22, 12.27], [3.97, 8.76, 12.28], [2.75, 15.26, 12.31], [1.4, 6.82, 12.44], [-0.04, 11.92, 12.6], [1.87, 2.88, 12.75], [4.5, 1.54, 12.84], [5.34, 8.67, 13.18], [2.75, 8.84, 13.38], [4.08, 3.81, 13.58], [1.36, 0.88, 13.73], [4.07, 13.66, 14.01], [1.35, 10.73, 14.17], [2.68, 5.7, 14.36], [0.09, 5.87, 14.57], [0.93, 13.0, 14.9], [3.55, 11.66, 14.99], [0.04, 2.62, 15.14], [4.02, 7.72, 15.31], [2.58, 15.06, 15.43], [1.45, 5.78, 15.46], [2.63, 2.32, 15.47], [-0.01, 15.32, 15.51], [1.21, 14.27, 15.86], [5.3, 9.88, 15.96], [1.28, 2.92, 16.15], [3.94, 10.74, 16.26], [1.74, 7.15, 16.26], [2.71, 9.69, 16.37], [1.45, 4.51, 16.46], [4.11, 0.99, 16.95], [1.22, 13.83, 17.42], [0.89, 2.11, 17.49], [4.54, 7.59, 17.53], [4.11, 11.64, 17.6], [1.32, 8.71, 18.08], [3.98, 5.18, 18.56], [2.71, 0.0, 18.66], [3.69, 2.54, 18.76], [1.39, 14.73, 18.76], [4.15, 6.77, 18.87], [0.03, 15.59, 19.06], [4.12, 11.21, 19.17], [5.34, 10.16, 19.52], [2.79, 7.38, 19.55], [3.97, 3.91, 19.56], [2.75, 10.42, 19.59], [1.4, 1.97, 19.72], [5.38, 7.08, 19.88], [1.78, 13.81, 20.03], [4.4, 12.47, 20.12], [5.34, 3.82, 20.46], [2.75, 3.99, 20.66], [3.98, 14.75, 20.86], [1.26, 11.81, 21.01], [4.07, 8.82, 21.29], [1.35, 5.88, 21.45], [2.68, 0.85, 21.64], [0.09, 1.02, 21.85], [0.93, 8.15, 22.18], [3.55, 6.81, 22.27], [-0.05, 13.55, 22.42], [4.02, 2.88, 22.59], [2.58, 10.21, 22.71], [1.45, 0.91, 22.75], [2.59, 13.3, 22.58], [-0.01, 10.46, 22.61], [1.19, 9.45, 23.15], [5.27, 5.02, 23.12], [1.25, 13.82, 23.34], [3.94, 5.87, 23.52], [1.7, 2.28, 23.53], [2.67, 4.85, 23.55], [1.38, 15.39, 23.72], [4.06, 11.87, 24.06], [0.98, 9.31, 24.75], [0.97, 12.82, 24.57], [4.42, 3.08, 24.92], [4.14, 6.69, 24.9], [1.43, 3.81, 25.41], [4.23, 0.57, 25.4], [2.88, 10.84, 25.69], [3.82, 13.68, 25.58], [1.7, 9.83, 26.17], [4.17, 2.07, 26.14], [0.69, 10.84, 27.04], [4.19, 6.13, 26.44], [0.09, 5.24, 26.67], [2.71, 2.25, 26.8], [4.18, 15.05, 26.35], [2.81, 5.42, 26.81], [1.71, 13.06, 26.68], [5.4, 2.17, 27.19], [2.15, 8.53, 27.02], [4.56, 7.33, 27.52], [0.14, 14.93, 27.19], [2.99, 15.16, 27.5], [1.34, 6.61, 28.24], [1.48, 0.97, 28.42], [0.32, 11.7, 49.03], [3.6, 9.93, 49.08], [1.61, 8.75, 48.13], [4.28, 11.29, 48.19], [1.29, 14.1, 47.95], [3.39, 12.84, 48.03], [2.21, 10.5, 46.94], [2.86, 7.5, 47.04], [-0.08, 15.33, 46.83], [2.57, 15.28, 46.78], [0.29, 7.74, 46.79], [4.92, 10.76, 46.58], [0.37, 3.26, 46.42], [3.54, 4.85, 46.3], [0.96, 12.9, 46.19], [1.61, 6.15, 45.75], [4.04, 14.17, 45.57], [1.38, 11.22, 45.47], [4.36, 3.49, 45.48], [1.43, 0.79, 45.44], [4.25, 8.57, 45.43], [3.7, 1.81, 45.31], [0.94, 9.6, 44.84], [2.72, 11.67, 44.44], [2.34, 3.85, 44.24], [2.66, 7.22, 44.19], [5.3, 15.26, 44.1], [2.59, 15.27, 44.07], [-0.02, 7.25, 44.06], [5.01, 3.96, 43.88], [0.03, 11.75, 43.81], [3.74, 9.65, 43.11], [0.93, 1.76, 43.09], [1.44, 8.53, 42.8], [4.22, 0.78, 42.77], [1.5, 3.5, 42.75], [4.16, 11.35, 42.64], [1.4, 14.06, 42.59], [4.19, 6.17, 42.57], [3.63, 13.1, 42.36], [1.04, 5.19, 42.29], [2.85, 3.17, 41.64], [2.25, 11.05, 41.52], [2.69, 7.45, 41.33], [5.31, 15.34, 41.33], [2.6, 15.34, 41.25], [-0.01, 7.44, 41.25], [4.96, 11.05, 41.08], [0.14, 3.17, 40.94], [3.75, 5.19, 40.29], [0.92, 13.1, 40.22], [1.48, 6.17, 40.01], [4.11, 14.06, 40.0], [1.45, 11.36, 39.96], [4.2, 3.47, 39.85], [1.49, 0.76, 39.81], [4.2, 8.64, 39.8], [3.68, 1.72, 39.58], [1.01, 9.63, 39.51], [2.81, 11.65, 38.86], [2.29, 3.77, 38.73], [2.7, 7.36, 38.55], [5.31, 15.25, 38.54], [2.6, 15.26, 38.48], [-0.03, 7.36, 38.47], [5.0, 3.77, 38.29], [0.1, 11.65, 38.16], [3.72, 9.62, 37.52], [0.98, 1.72, 37.44], [1.48, 8.64, 37.24], [4.2, 0.75, 37.21], [1.49, 3.47, 37.17], [4.16, 11.35, 37.07], [1.4, 14.06, 37.03], [4.19, 6.17, 37.01], [3.63, 13.1, 36.8], [1.04, 5.19, 36.73], [2.85, 3.17, 36.08], [2.25, 11.05, 35.95], [2.69, 7.45, 35.77], [5.31, 15.34, 35.77], [2.6, 15.34, 35.69], [-0.01, 7.44, 35.69], [4.96, 11.05, 35.51], [0.14, 3.17, 35.38], [3.75, 5.19, 34.73], [0.92, 13.1, 34.66], [1.49, 6.08, 34.5], [4.16, 14.06, 34.43], [1.41, 11.32, 34.42], [4.26, 3.5, 34.23], [1.51, 0.8, 34.37], [4.18, 8.57, 34.24], [3.65, 1.79, 33.95], [1.01, 9.59, 33.96], [2.83, 11.63, 33.39], [2.4, 3.9, 32.81], [2.68, 7.22, 32.92], [5.33, 15.38, 32.97], [2.57, 15.34, 32.97], [5.37, 7.21, 32.92], [5.15, 3.81, 32.74], [0.06, 11.66, 32.74], [3.81, 9.57, 31.97], [0.83, 1.96, 31.01], [1.37, 8.52, 31.61], [4.16, 0.81, 31.62], [1.67, 3.54, 31.2], [4.09, 11.35, 31.72], [1.42, 14.16, 31.56], [4.11, 6.16, 31.45], [3.64, 13.2, 31.42], [0.9, 4.95, 30.42], [3.03, 3.22, 30.16], [2.1, 11.16, 30.86], [2.71, 7.42, 30.13], [5.32, 15.39, 30.17], [2.63, 15.4, 30.24], [5.28, 7.46, 30.23], [4.84, 11.2, 30.11], [0.9, 12.95, 29.02], [4.09, 13.92, 29.28], [1.41, 11.15, 29.2], [4.02, 8.83, 28.92], [0.97, 9.39, 29.19], [2.92, 11.39, 28.35]], "relaxed_positions_A": [[4.16, 8.81, 6.92], [4.36, 2.79, 7.13], [2.6, 10.46, 7.14], [-0.06, 10.71, 7.5], [1.25, 2.45, 7.35], [4.0, 0.8, 7.74], [0.51, 7.66, 7.58], [3.93, 12.67, 8.13], [2.92, 4.25, 8.32], [1.4, 10.67, 8.23], [3.04, 7.55, 8.44], [0.16, 4.46, 8.4], [1.49, 3.54, 8.53], [5.3, 14.54, 8.8], [1.48, 7.85, 8.87], [4.06, 15.57, 8.99], [1.75, 12.05, 8.96], [2.79, 14.56, 9.12], [1.4, 9.43, 9.3], [4.2, 5.78, 9.77], [1.45, 2.93, 10.07], [1.0, 6.94, 10.1], [4.53, 12.32, 10.22], [4.27, 0.71, 10.33], [1.28, 13.65, 10.71], [3.96, 10.02, 11.29], [2.75, 4.85, 11.46], [3.74, 7.36, 11.54], [1.52, 3.78, 11.46], [4.14, 11.61, 11.6], [0.16, 4.64, 11.74], [4.21, 0.27, 11.89], [-0.08, 15.01, 12.24], [2.79, 12.22, 12.27], [3.97, 8.76, 12.28], [2.75, 15.26, 12.31], [1.4, 6.82, 12.44], [-0.04, 11.92, 12.6], [1.87, 2.88, 12.75], [4.5, 1.54, 12.84], [5.34, 8.67, 13.18], [2.75, 8.84, 13.38], [4.08, 3.81, 13.58], [1.36, 0.88, 13.73], [4.07, 13.66, 14.01], [1.35, 10.73, 14.17], [2.68, 5.7, 14.36], [0.09, 5.87, 14.57], [0.93, 13.0, 14.9], [3.55, 11.66, 14.99], [0.04, 2.62, 15.14], [4.02, 7.72, 15.31], [2.58, 15.06, 15.43], [1.45, 5.78, 15.46], [2.63, 2.32, 15.47], [-0.01, 15.32, 15.51], [1.21, 14.27, 15.86], [5.3, 9.88, 15.96], [1.28, 2.92, 16.15], [3.94, 10.74, 16.26], [1.74, 7.15, 16.26], [2.71, 9.69, 16.37], [1.45, 4.51, 16.46], [4.11, 0.99, 16.95], [1.22, 13.83, 17.42], [0.89, 2.11, 17.49], [4.54, 7.59, 17.53], [4.11, 11.64, 17.6], [1.32, 8.71, 18.08], [3.98, 5.18, 18.56], [2.71, 0.0, 18.66], [3.69, 2.54, 18.76], [1.39, 14.73, 18.76], [4.15, 6.77, 18.87], [0.03, 15.59, 19.06], [4.12, 11.21, 19.17], [5.34, 10.16, 19.52], [2.79, 7.38, 19.55], [3.97, 3.91, 19.56], [2.75, 10.42, 19.59], [1.4, 1.97, 19.72], [5.38, 7.08, 19.88], [1.78, 13.81, 20.03], [4.4, 12.47, 20.12], [5.34, 3.82, 20.46], [2.75, 3.99, 20.66], [3.98, 14.75, 20.86], [1.26, 11.81, 21.01], [4.07, 8.82, 21.29], [1.35, 5.88, 21.45], [2.68, 0.85, 21.64], [0.09, 1.02, 21.85], [0.93, 8.15, 22.18], [3.55, 6.81, 22.27], [-0.05, 13.55, 22.42], [4.02, 2.88, 22.59], [2.58, 10.21, 22.71], [1.45, 0.92, 22.74], [2.58, 13.31, 22.6], [-0.0, 10.46, 22.68], [1.2, 9.43, 23.17], [5.29, 5.02, 23.18], [1.24, 13.84, 23.35], [3.94, 5.88, 23.52], [1.7, 2.28, 23.54], [2.68, 4.85, 23.57], [1.37, 15.41, 23.74], [4.03, 11.89, 24.0], [1.06, 9.25, 24.79], [0.96, 12.84, 24.58], [4.42, 3.09, 24.97], [4.13, 6.71, 24.91], [1.41, 3.84, 25.35], [4.22, 0.58, 25.43], [2.9, 10.87, 25.74], [3.79, 13.68, 25.59], [1.75, 9.82, 26.2], [4.13, 2.07, 26.18], [0.72, 10.8, 27.1], [4.18, 6.14, 26.44], [0.07, 5.23, 26.69], [2.63, 2.25, 26.78], [4.16, 15.05, 26.36], [2.8, 5.44, 26.84], [1.71, 13.05, 26.67], [5.28, 2.13, 27.31], [2.24, 8.57, 27.11], [4.6, 7.35, 27.5], [0.11, 14.9, 27.22], [2.98, 15.14, 27.52], [1.31, 6.54, 28.28], [1.46, 0.98, 28.4], [0.27, 11.71, 49.06], [3.55, 9.93, 49.11], [1.56, 8.76, 48.16], [4.23, 11.3, 48.22], [1.24, 14.1, 47.98], [3.34, 12.85, 48.05], [2.16, 10.5, 46.96], [2.81, 7.51, 47.06], [-0.13, 15.33, 46.86], [2.52, 15.28, 46.81], [0.24, 7.75, 46.82], [4.87, 10.76, 46.61], [0.32, 3.26, 46.45], [3.49, 4.85, 46.33], [0.91, 12.91, 46.22], [1.56, 6.15, 45.78], [3.99, 14.18, 45.6], [1.33, 11.22, 45.49], [4.3, 3.49, 45.51], [1.38, 0.8, 45.47], [4.2, 8.57, 45.46], [3.65, 1.81, 45.34], [0.89, 9.6, 44.87], [2.67, 11.68, 44.47], [2.29, 3.86, 44.27], [2.61, 7.23, 44.21], [5.25, 15.27, 44.13], [2.54, 15.28, 44.09], [-0.07, 7.25, 44.09], [4.96, 3.97, 43.91], [-0.02, 11.75, 43.84], [3.69, 9.65, 43.13], [0.88, 1.77, 43.12], [1.39, 8.53, 42.83], [4.17, 0.79, 42.8], [1.45, 3.51, 42.78], [4.11, 11.36, 42.66], [1.35, 14.07, 42.62], [4.14, 6.17, 42.6], [3.58, 13.1, 42.39], [0.99, 5.2, 42.32], [2.8, 3.18, 41.67], [2.2, 11.06, 41.54], [2.64, 7.46, 41.36], [5.26, 15.35, 41.36], [2.55, 15.34, 41.28], [-0.06, 7.45, 41.28], [4.91, 11.05, 41.1], [0.09, 3.18, 40.97], [3.7, 5.2, 40.32], [0.87, 13.11, 40.25], [1.43, 6.17, 40.04], [4.06, 14.07, 40.02], [1.4, 11.36, 39.98], [4.15, 3.47, 39.88], [1.44, 0.76, 39.84], [4.14, 8.65, 39.82], [3.63, 1.72, 39.61], [0.96, 9.63, 39.54], [2.76, 11.66, 38.89], [2.24, 3.77, 38.76], [2.65, 7.36, 38.58], [5.26, 15.26, 38.57], [2.55, 15.26, 38.51], [-0.08, 7.37, 38.5], [4.95, 3.77, 38.32], [0.05, 11.65, 38.19], [3.67, 9.63, 37.55], [0.93, 1.72, 37.47], [1.43, 8.65, 37.26], [4.15, 0.76, 37.24], [1.44, 3.47, 37.2], [4.11, 11.36, 37.1], [1.35, 14.07, 37.06], [4.14, 6.17, 37.04], [3.58, 13.1, 36.83], [0.99, 5.2, 36.76], [2.8, 3.18, 36.11], [2.2, 11.06, 35.98], [2.64, 7.46, 35.8], [5.26, 15.35, 35.8], [2.55, 15.34, 35.72], [-0.06, 7.45, 35.72], [4.91, 11.05, 35.54], [0.09, 3.18, 35.41], [3.7, 5.2, 34.75], [0.87, 13.11, 34.69], [1.45, 6.11, 34.49], [4.13, 14.07, 34.42], [1.38, 11.32, 34.43], [4.21, 3.51, 34.25], [1.48, 0.79, 34.37], [4.14, 8.57, 34.22], [3.61, 1.8, 33.99], [0.96, 9.6, 34.0], [2.81, 11.62, 33.43], [2.36, 3.92, 32.86], [2.65, 7.23, 32.92], [5.3, 15.37, 33.0], [2.53, 15.35, 32.98], [5.33, 7.21, 32.93], [5.12, 3.82, 32.78], [0.05, 11.66, 32.75], [3.81, 9.58, 31.99], [0.85, 1.93, 31.14], [1.32, 8.52, 31.55], [4.15, 0.8, 31.62], [1.67, 3.52, 31.25], [4.07, 11.36, 31.71], [1.42, 14.16, 31.55], [4.08, 6.16, 31.44], [3.62, 13.22, 31.47], [0.89, 4.89, 30.43], [3.04, 3.17, 30.24], [2.1, 11.19, 30.87], [2.71, 7.43, 30.12], [5.3, 15.4, 30.18], [2.62, 15.4, 30.25], [5.28, 7.42, 30.24], [4.83, 11.23, 30.12], [0.9, 12.96, 29.03], [4.1, 13.94, 29.27], [1.41, 11.16, 29.2], [3.95, 8.85, 28.81], [0.98, 9.4, 29.25], [2.94, 11.38, 28.37]], "largest_force_eV_per_A": 0.079}, "notes_on_the_results": {"warnings": ["Alone, the slab of La₂Si₂O₇ has states deep in its gap, as a face that isn't fully reconstructed does. Its bare levels, the dipole and the work may therefore be far from a real surface's, and so may the line-up where the crystals hardly bond.", "Bi₂MoO₆'s bare levels, and so the dipole, are those of its partly filled plane, and may be far from a real surface's. So may the line-up, where the crystals hardly bond."]}, "run_times": ["structure search with the learned potential PET-MAD and D3 (258 atoms): 1,867 s on 16 vCPUs (AMD EPYC).", "r²SCAN+rVV10 potentials and edges of a bulk crystal in our DFT code, 2 runs (36 to 44 atoms): 11 s each on 16 vCPUs (AMD EPYC).", "HSE06 band edges of a bulk crystal in our DFT code, 2 runs (36 to 44 atoms): 19 to 47 s each on 60 vCPUs (AMD EPYC).", "r²SCAN+rVV10 relaxation of a slab in our DFT code, 7 runs (126 to 258 atoms): 219 to 2,454 s each on 16 vCPUs (AMD EPYC, Intel Xeon).", "r²SCAN+rVV10 single point of a slab in our DFT code, 7 runs (126 to 258 atoms): 85 to 427 s each on 16 vCPUs (AMD EPYC)."]}